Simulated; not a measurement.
{"material": "amorphous Si₅₃Al₃₂Sc₁₅ oxynitride with 20% N", "family": "silicate, aluminate and oxynitride glasses", "design": {"Al": 32, "Mg": 0, "Sr": 0, "La": 0, "Y": 0, "Sc": 15, "Ta": 0, "Ti": 0, "nitrogen": 20}, "nominal_atomic_percent": {"Si": 20.35, "Al": 12.29, "Sc": 5.76, "O": 49.28, "N": 12.32}, "method": "One small cell of this glass, which a learned potential quenched from the melt. r²SCAN in the DFT code relaxed the atoms without spin, in a cell whose volume the potential had set, and HSE06 was run on the result. A gap lies between a cell's highest filled and lowest empty levels at Γ, so tail and defect states count. The formation energy is from the elements' crystals and O₂ and N₂ molecules, with no correction. The quench is many orders of magnitude faster than any real melt's, and the glass has no hydrogen or pores, so a deposited film may be denser or lighter. This composition may crystallise, unmix or lose nitrogen when it is really melted.", "check_against_measurements": "None of these values has been checked against measurements.", "atoms_in_the_cell": {"Al": 10, "N": 10, "O": 40, "Sc": 4, "Si": 17}, "shows_crystalline_order": false, "formation_energy_ev_per_atom": -2.653, "r2scan_gap_ev": 2.843, "hse06_gap_ev": 4.079, "relaxation": {"converged": true, "steps": 5, "energy_change_ev": -0.12, "largest_force_left_ev_per_angstrom": 0.039}, "structure_from_the_learned_potential": {"cubic_cell_side_angstrom": 10.072, "positions_angstrom": {"Al": [[0.6, 2.673, 8.631], [3.674, 2.199, 7.52], [0.236, 5.34, 1.708], [4.884, 0.214, 4.654], [5.022, 7.514, 6.158], [7.683, 3.141, 5.34], [7.454, 8.533, 4.332], [6.203, 7.705, 1.411], [2.606, 4.557, 6.771], [4.193, 5.634, 1.174]], "N": [[1.308, 3.972, 2.19], [3.828, 8.111, 7.446], [2.092, 5.011, 4.954], [7.471, 2.726, 9.506], [5.865, 8.872, 5.188], [5.565, 1.234, 3.224], [3.986, 3.721, 3.301], [6.903, 7.903, 9.772], [1.85, 8.327, 8.97], [1.12, 1.371, 4.598]], "O": [[9.41, 8.991, 10.043], [1.43, 7.571, 3.98], [7.216, 5.216, 9.118], [2.559, 5.742, 7.987], [4.985, 2.923, 8.754], [3.368, 6.241, 2.691], [7.595, 0.241, 8.584], [8.735, 9.784, 4.329], [3.766, 1.257, 5.785], [0.056, 6.216, 6.0], [1.779, 9.679, 6.495], [3.289, 0.693, 8.344], [9.813, 4.114, 9.27], [7.822, 6.858, 4.959], [2.0, 3.052, 7.576], [1.538, 9.406, 1.348], [8.578, 4.876, 1.305], [8.954, 2.453, 4.37], [4.936, 8.914, 1.921], [5.833, 5.992, 1.741], [0.738, 6.898, 1.007], [7.401, 7.711, 2.718], [2.605, 1.702, 1.86], [9.816, 5.527, 3.522], [9.412, 1.991, 7.62], [7.223, 9.991, 1.213], [5.164, 1.134, 0.478], [6.037, 3.282, 1.505], [8.338, 7.026, 7.61], [6.981, 2.328, 6.779], [4.203, 3.788, 6.602], [4.601, 6.125, 5.021], [9.991, 1.109, 2.332], [3.886, 6.809, 10.022], [3.589, 4.073, 0.697], [0.878, 1.557, 9.94], [5.871, 6.412, 7.429], [7.916, 4.66, 6.272], [3.214, 9.649, 4.131], [6.615, 3.766, 4.029]], "Sc": [[0.826, 3.383, 4.056], [2.787, 8.265, 2.713], [5.93, 4.245, 7.444], [7.477, 5.698, 3.044]], "Si": [[2.828, 3.347, 1.928], [8.539, 6.194, 6.234], [3.076, 7.105, 8.633], [5.534, 2.951, 3.05], [5.7, 0.317, 1.768], [3.608, 5.271, 4.062], [5.831, 2.541, 0.04], [7.905, 1.771, 8.094], [0.8, 8.332, 0.219], [9.662, 0.957, 3.951], [0.861, 6.224, 4.591], [2.348, 0.475, 5.253], [1.208, 1.013, 1.32], [7.031, 6.776, 8.551], [7.827, 9.334, 9.88], [8.327, 4.203, 9.869], [2.708, 9.36, 7.826]]}}, "structure_relaxed_by_dft": {"cubic_cell_side_angstrom": 10.072, "positions_angstrom": {"Al": [[0.601, 2.695, 8.63], [3.654, 2.177, 7.521], [0.252, 5.363, 1.732], [4.874, 0.195, 4.657], [5.02, 7.514, 6.148], [7.687, 3.121, 5.338], [7.457, 8.534, 4.343], [6.204, 7.712, 1.387], [2.631, 4.56, 6.781], [4.183, 5.65, 1.17]], "N": [[1.299, 3.967, 2.208], [3.821, 8.105, 7.419], [2.095, 5.021, 4.962], [7.465, 2.749, 9.496], [5.871, 8.863, 5.185], [5.566, 1.227, 3.22], [3.971, 3.717, 3.294], [6.905, 7.918, 9.753], [1.856, 8.307, 8.96], [1.127, 1.379, 4.58]], "O": [[9.42, 8.996, 10.038], [1.398, 7.592, 4.013], [7.217, 5.234, 9.141], [2.587, 5.724, 8.007], [4.965, 2.925, 8.78], [3.347, 6.249, 2.695], [7.606, 0.257, 8.595], [8.722, 9.792, 4.308], [3.753, 1.24, 5.777], [0.06, 6.203, 6.029], [1.774, 9.673, 6.487], [3.27, 0.683, 8.343], [9.82, 4.14, 9.281], [7.821, 6.842, 4.949], [1.998, 3.055, 7.56], [1.547, 9.412, 1.338], [8.583, 4.901, 1.316], [8.952, 2.45, 4.35], [4.961, 8.916, 1.914], [5.83, 6.006, 1.74], [0.758, 6.917, 1.029], [7.414, 7.696, 2.708], [2.607, 1.71, 1.83], [9.82, 5.546, 3.539], [9.41, 2.021, 7.618], [7.254, 9.961, 1.236], [5.211, 1.105, 0.457], [5.999, 3.281, 1.503], [8.334, 7.013, 7.601], [6.972, 2.306, 6.782], [4.232, 3.766, 6.613], [4.588, 6.12, 5.013], [9.982, 1.106, 2.316], [3.929, 6.82, 10.007], [3.551, 4.095, 0.698], [0.86, 1.574, 9.94], [5.876, 6.379, 7.426], [7.932, 4.637, 6.275], [3.207, 9.632, 4.132], [6.607, 3.755, 4.03]], "Sc": [[0.82, 3.411, 4.063], [2.73, 8.258, 2.745], [5.937, 4.22, 7.474], [7.466, 5.737, 3.026]], "Si": [[2.82, 3.345, 1.923], [8.534, 6.173, 6.234], [3.101, 7.108, 8.623], [5.514, 2.947, 3.061], [5.724, 0.303, 1.77], [3.602, 5.273, 4.055], [5.837, 2.532, 0.042], [7.916, 1.777, 8.098], [0.811, 8.333, 0.208], [9.672, 0.954, 3.941], [0.858, 6.228, 4.622], [2.334, 0.469, 5.251], [1.203, 1.016, 1.312], [7.03, 6.778, 8.546], [7.84, 9.34, 9.879], [8.332, 4.221, 9.879], [2.699, 9.346, 7.811]]}}, "run_times": ["a learned potential's quench at 7 K/ps in LAMMPS, 4 melts to a run, 4 runs (401 atoms): 3,861 to 4,899 s each on 4 vCPUs (AMD EPYC).", "a learned potential's quench of 6 small cells in LAMMPS (81 atoms): 202 s on 4 vCPUs (AMD EPYC).", "r²SCAN relaxation, 6 runs (78 to 81 atoms): 16 to 91 s each on 16 vCPUs (AMD EPYC, Intel Xeon).", "r²SCAN single point, 6 runs (78 to 81 atoms): 5 to 20 s each on 16 vCPUs (AMD EPYC, Intel Xeon).", "HSE06 single point, 6 runs (78 to 81 atoms): 11 to 37 s each on 16 vCPUs (AMD EPYC, Intel Xeon)."]}